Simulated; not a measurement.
{"material": "P2₁/m Bi₂In₄S₉(001) on Fdd2 Sr₃P₄(010)", "family": "junctions of semiconductors and insulators", "design": {"substrate": "Sr3P4", "film": "Bi2In4S9", "fit": 1}, "method": "One abrupt interface between two stoichiometric slabs in vacuum, at 0 K, with the film strained to the substrate. Indices are on the axes of each space group's standard setting. Each crystal was relaxed beforehand in r²SCAN+rVV10 in VASP. The learned potential PET-MAD ranked its faces and endings, and with D3 chose the arrangement, and but for magnetic metals and some other magnets set the film's thinning and inner displacements and each slab's far face, which DFT holds as they are. r²SCAN+rVV10 in our DFT code (PAW, 480 eV, dipole correction) relaxed up to 6 Å on each side of the interface, and the same atoms of each slab alone, for up to three pairs of endings. The values are those of the pair with the highest work of separation less the cost of its two cuts, which is the potential's less what the bare slabs gain in DFT. Band edges are those of the unstrained bulk crystals in HSE06, plus any spin–orbit shift, lined up by the atoms' potentials in each slab's middle, and followed to the interface along any field there. The spin–orbit shifts of Bi₂In₄S₉ are HSE06's own, on that build. They're how far the whole zone's edges move, against the mean potential, when the coupling is turned on. The spin–orbit shifts of Sr₃P₄ are from r²SCAN in VASP.", "check_against_measurements": {"summary": "The valence offsets were compared with published measurements on 103 pairs, whatever face was measured, and the conduction offsets on 40, many of them derived from measured gaps. They were 0.91 and 0.93 eV off (root mean square). Half of the valence offsets were within 0.38 eV, but 19 missed by over 1 eV, and the worst by 3.9 eV. Sorted afterwards, those with a face that is said to be made neutral by a partly filled plane, or with a warning of a field, did no better than predicting no change, and those with a gap of over 6 eV were about 1.2 eV off. The work and the dipole are unchecked. About a fifth of the library was added after this comparison: most of its magnets, ordered alloys and semimetals, every crystal of over 24 atoms, and those with Pr, Nd or a noble gas.", "properties": {"valence offset": {"bar": "missed, with a mean error in a change of 0.92 eV, against a bar of 0.35 and 1.76 for predicting no change", "least_change_taken_as_resolved": "0.95 eV"}, "conduction offset": {"bar": "missed, with a mean error in a change of 0.70 eV, against a bar of 0.35 and 1.42 for predicting no change", "least_change_taken_as_resolved": "0.95 eV"}}}, "known_limit": "Our DFT code often warns that a k-mesh, which is shifted off Γ, lacks the crystal's symmetry. For 107 bulk crystals with that warning, the HSE06 gaps were within 0.1 eV of VASP's. Its effect on the slabs is untested.", "warnings": ["Only those faces of Bi₂In₄S₉ that have small cells were tried, so it may have one of lower energy.", "Nothing tests how far the two crystals would react in time, or whether this interface could be grown. Other faces, endings or oxygen contents can give very different values."], "caution": "Some of these results are doubtful; see the notes after them.", "substrate": {"formula": "Sr3P4", "space_group": "Fdd2", "lattice_lengths_A": [14.271, 17.356, 5.837], "face": "(010)", "cells_in_the_ending": 1, "outer_planes_before_relaxing": "SrP, SrP₂ at 1.4 Å, SrP at 2.8 Å", "on_the_relaxed_bare_face": "each element's outermost atom lies at a depth of 0.0 Å for Sr and 0.0 Å for P", "hse06_gap_eV": 1.5, "r2scan_rvv10_gap_without_spin_orbit_coupling_eV": 1.08, "spin_orbit_coupling_included": true, "bare_ionisation_energy_eV": 3.76, "bare_electron_affinity_eV": 2.26}, "film": {"formula": "Bi2In4S9", "space_group": "P2_1/m", "lattice_lengths_A": [11.127, 3.925, 16.244], "face": "(001)", "cells_in_the_ending": 1, "outer_planes_before_relaxing": "S, BiS at 0.4 Å, In at 0.8 Å, S at 1.8 Å", "on_the_relaxed_bare_face": "each element's outermost atom lies at a depth of 0.0 Å for S, 0.9 Å for In and 1.5 Å for Bi", "note": "The lattice lengths are the unstrained crystal's, and the bare levels the strained film's.", "hse06_gap_eV": 2.17, "r2scan_rvv10_gap_without_spin_orbit_coupling_eV": 2.06, "spin_orbit_coupling_included": true, "bare_ionisation_energy_eV": 6.39, "bare_electron_affinity_eV": 4.22}, "fit": "2 cells of Bi₂In₄S₉(001) on 2 of Sr₃P₄(010), with [010] along [101], in 83.3 Å² and 204 atoms; the film is strained by +0.3% and −4.9% in the plane and +2.2% along its normal", "values": {"valence_offset_eV": -1.35, "conduction_offset_eV": -0.68, "work_of_separation_J_per_m2": 0.87, "shortest_distance_across_A": 2.59, "interface_dipole_eV": 1.28, "alignment": "staggered (type II), with the lower conduction edge in Bi₂In₄S₉ and the higher valence edge in Sr₃P₄"}, "standard_errors": {}, "definitions": {"valence_offset_eV": "The film's valence edge less the substrate's.", "conduction_offset_eV": "The film's conduction edge less the substrate's.", "work_of_separation_J_per_m2": "The energy to part the interface into two relaxed slabs, with the film still strained.", "shortest_distance_across_A": "The shortest distance between an atom of the substrate and one of the film.", "interface_dipole_eV": "How far joining raises the film's levels against the substrate's, from where a common vacuum level puts them."}, "search": ["the learned potential PET-MAD, with D3's dispersion, relaxed 48 placings of 3 pairs of endings, and has a work of separation of 0.91 J/m² for this one", "Sr₃P₄ ends, before relaxing and in one cell of its face, in SrP, SrP₂ at 1.4 Å, SrP at 2.8 Å", "Bi₂In₄S₉ ends, before relaxing and in one cell of its face, in S, BiS at 0.4 Å, In at 0.8 Å, S at 1.8 Å"], "other_endings": ["in the same DFT with Bi₂In₄S₉ ending in Bi, InS₂ at 0.3 Å, S at 0.7 Å, S at 2.6 Å, which ranks 0.11 J/m² behind: valence offset −1.75 eV, conduction offset −1.07 eV, dipole +0.70 eV and work of separation 0.84 J/m², with a bare ionisation energy of 6.21 eV for Bi₂In₄S₉ and In–P nearest across (its joined cell's furthest atom, of S, moved 2.72 Å; less sure, for a rearranged joined cell)", "in the same DFT with Bi₂In₄S₉ ending in Bi, S at 0.3 Å, S at 2.6 Å, InS at 3.0 Å (the cut goes through a plane of InS₂, and leaves it partly filled, with S), which ranks 0.69 J/m² behind: valence offset −0.22 eV, conduction offset +0.46 eV, dipole +0.76 eV and work of separation 0.31 J/m², with a bare ionisation energy of 4.74 eV for Bi₂In₄S₉ and S–Sr nearest across (its joined cell's furthest atom, of Bi, moved 1.61 Å; less sure, for states deep in a bare slab's gap, a rearranged joined cell and a rearranged bare slab)"], "bonding": "shortest distance across 2.59 Å (In–P, the film's atom first); contacts within 1.17 times their covalent radii and 0.7 Å of both atoms' shortest: In–P 1.2 per nm² at 2.59 Å, Bi–P 1.2 per nm² at 2.74 Å, S–Sr 7.2 per nm² at 2.89–3.43 Å", "structure": {"cell_A": [[2.919, 7.136, 0.0], [-8.756, 7.136, 0.0], [0.0, 0.0, 71.68]], "symbols": "Sr P P Sr P P Sr Sr P P Sr P P Sr Sr P P Sr P P Sr Sr P P Sr P P Sr Sr P P Sr P P Sr Sr P P Sr P P Sr Sr P P Sr P P Sr Sr P P Sr P P Sr Sr P P Sr P P Sr Sr P P Sr P P Sr Sr P P Sr P P Sr Sr P P Sr P P Sr S S Bi In S In S S S In Bi S S In S S In S S Bi In S S S In S In Bi S S S S Bi In S In S S S In Bi S S In S S In S S Bi In S S S In S In Bi S S S S Bi In S In S S S In Bi S S In S S In S S Bi In S S S In S In Bi S S S S Bi In S In S S S In Bi S S In S S In S S Bi In S S S In S In Bi S S", "substrate_atoms": 84, "positions_from_the_learned_potential_A": [[-0.11, 0.2, 6.85], [-5.95, 8.42, 6.83], [-7.28, 9.61, 8.14], [-4.4, 10.61, 8.33], [1.49, 4.75, 8.04], [-5.9, 12.97, 9.48], [-0.03, 7.07, 9.59], [-7.28, 10.68, 11.07], [-4.42, 9.38, 11.17], [-5.85, 8.29, 12.49], [-2.94, 7.14, 12.51], [-0.01, 5.98, 12.53], [1.4, 4.88, 13.84], [-1.45, 3.6, 13.93], [-5.83, 7.17, 15.43], [-0.06, 1.31, 15.51], [-4.39, 9.55, 16.83], [1.44, 3.57, 16.85], [-1.47, 4.72, 16.87], [-0.06, 5.83, 18.18], [-5.83, 14.24, 18.26], [-4.37, 10.67, 19.77], [-7.35, 9.39, 19.85], [-0.01, 1.15, 21.17], [-5.86, 7.14, 21.19], [-5.85, 13.12, 21.2], [-1.51, 4.88, 22.52], [1.47, 3.6, 22.6], [0.01, 0.03, 24.11], [-5.89, 8.44, 24.19], [-7.31, 9.55, 25.5], [-4.4, 10.7, 25.52], [1.45, 4.72, 25.54], [-5.88, 12.94, 26.85], [0.0, 7.09, 26.9], [-7.29, 10.64, 28.46], [-4.46, 9.41, 28.67], [-5.86, 8.28, 30.0], [-2.96, 7.1, 30.06], [-0.06, 6.01, 29.67], [1.13, 4.98, 31.2], [-1.69, 3.7, 31.17], [-3.03, 7.34, 6.85], [-0.11, 8.42, 6.83], [-1.44, 9.61, 8.14], [-1.49, 3.48, 8.33], [-4.35, 4.75, 8.04], [-2.98, 5.84, 9.48], [-5.87, 7.07, 9.59], [-1.44, 10.68, 11.07], [-1.51, 2.25, 11.17], [-0.01, 8.29, 12.49], [2.9, 7.14, 12.51], [-5.85, 5.98, 12.53], [-4.43, 4.88, 13.84], [-4.37, 10.74, 13.93], [0.01, 7.17, 15.43], [-2.97, 8.44, 15.51], [-1.47, 2.42, 16.83], [-1.48, 10.7, 16.85], [-4.39, 11.85, 16.87], [-5.89, 5.83, 18.18], [-2.91, 7.1, 18.26], [-1.45, 3.54, 19.77], [-1.51, 9.39, 19.85], [-2.93, 8.29, 21.17], [-0.02, 7.14, 21.19], [-2.93, 5.98, 21.2], [-4.43, 12.01, 22.52], [-4.37, 3.6, 22.6], [-2.91, 7.17, 24.11], [-0.06, 8.44, 24.19], [-1.47, 9.55, 25.5], [-1.48, 3.57, 25.52], [-4.39, 4.72, 25.54], [-2.99, 5.81, 26.88], [-5.81, 7.13, 27.01], [-1.55, 10.58, 28.42], [-1.48, 2.23, 28.46], [0.01, 8.26, 29.79], [-5.86, 14.22, 29.88], [-5.95, 6.01, 29.87], [-4.64, 4.73, 31.06], [-4.74, 10.85, 31.6], [-6.06, 9.59, 64.85], [-2.05, 2.17, 64.35], [0.16, 1.28, 63.31], [-3.93, 10.87, 63.98], [-2.99, 8.52, 63.67], [-0.62, 7.83, 62.78], [1.62, 6.96, 61.64], [-4.5, 11.05, 61.49], [-0.69, 9.93, 61.14], [-3.76, 8.63, 61.08], [-0.13, 1.4, 58.98], [-3.25, 8.71, 58.64], [-6.47, 9.64, 58.58], [-0.97, 9.89, 58.58], [0.1, 7.46, 58.16], [-0.13, 1.39, 56.36], [-6.35, 9.66, 55.94], [-0.85, 9.9, 55.93], [-4.07, 10.84, 55.88], [0.1, 7.44, 55.54], [-2.87, 10.54, 53.78], [-7.39, 10.04, 53.67], [-2.4, 8.27, 52.95], [-1.78, 2.0, 52.06], [-6.65, 11.81, 52.02], [-4.24, 11.03, 51.65], [-3.64, 8.78, 50.58], [0.16, 7.44, 50.22], [1.17, 2.97, 50.09], [-1.48, 10.02, 49.7], [-4.72, 9.14, 48.26], [-1.53, 1.92, 47.87], [-6.37, 11.73, 47.75], [-2.56, 10.39, 47.38], [-1.95, 8.14, 46.32], [0.45, 7.35, 45.94], [-7.33, 10.03, 45.9], [-3.79, 10.9, 45.01], [-1.73, 1.99, 44.29], [-3.32, 8.63, 44.19], [-6.31, 11.71, 42.42], [-2.13, 8.32, 42.08], [-5.35, 9.25, 42.02], [-2.77, 2.36, 42.02], [1.22, 7.07, 41.61], [-6.31, 11.7, 39.8], [-5.23, 9.27, 39.38], [-2.65, 2.38, 39.37], [-2.96, 10.45, 39.32], [1.22, 7.05, 38.99], [-1.46, 10.04, 37.48], [-5.69, 9.3, 36.9], [-1.74, 7.81, 36.52], [-0.69, 1.58, 36.29], [-5.6, 11.38, 35.41], [-3.45, 10.52, 34.17], [-2.3, 8.33, 34.17], [0.98, 6.67, 33.38], [-7.16, 9.86, 33.65], [-0.18, 9.63, 33.36], [-4.6, 13.16, 64.85], [-0.6, 5.74, 64.35], [1.62, 4.85, 63.31], [-5.39, 7.31, 63.98], [-4.45, 4.96, 63.67], [-2.08, 4.27, 62.78], [0.16, 3.39, 61.64], [-5.96, 7.48, 61.49], [-2.15, 6.36, 61.14], [-5.22, 5.07, 61.08], [1.33, 4.96, 58.98], [-4.7, 5.15, 58.64], [-5.01, 13.21, 58.58], [-2.43, 6.32, 58.58], [-1.35, 3.9, 58.16], [1.33, 4.95, 56.36], [-4.89, 13.23, 55.94], [-2.31, 6.34, 55.93], [-5.53, 7.27, 55.88], [-1.36, 3.87, 55.54], [-4.33, 6.97, 53.78], [-5.93, 13.61, 53.67], [-3.86, 4.71, 52.95], [-0.32, 5.57, 52.06], [-8.11, 8.24, 52.02], [-5.7, 7.46, 51.65], [-5.1, 5.21, 50.58], [-1.3, 3.88, 50.22], [2.62, 6.54, 50.09], [-2.94, 6.46, 49.7], [-6.18, 5.57, 48.26], [-0.07, 5.49, 47.87], [-7.82, 8.16, 47.75], [-4.02, 6.83, 47.38], [-3.41, 4.57, 46.32], [-1.0, 3.78, 45.94], [-5.87, 13.6, 45.9], [-5.25, 7.33, 45.01], [-0.27, 5.56, 44.29], [-4.78, 5.06, 44.19], [-7.76, 8.14, 42.42], [-3.59, 4.76, 42.08], [-6.81, 5.69, 42.02], [-1.31, 5.93, 42.02], [-0.24, 3.51, 41.61], [-7.77, 8.13, 39.8], [-6.69, 5.7, 39.38], [-1.2, 5.95, 39.37], [-4.42, 6.88, 39.32], [-0.24, 3.48, 38.99], [-4.18, 6.94, 36.85], [-7.02, 5.82, 36.83], [-3.23, 4.62, 36.2], [0.92, 5.43, 35.9], [-7.25, 7.86, 35.27], [-4.78, 7.22, 34.36], [-4.31, 4.84, 33.65], [-0.72, 3.61, 34.79], [-5.19, 13.33, 33.43], [-1.85, 6.28, 32.86]], "relaxed_positions_A": [[-0.11, 0.2, 6.85], [-5.95, 8.42, 6.83], [-7.28, 9.61, 8.14], [-4.4, 10.61, 8.33], [1.49, 4.75, 8.04], [-5.9, 12.97, 9.48], [-0.03, 7.07, 9.59], [-7.28, 10.68, 11.07], [-4.42, 9.38, 11.17], [-5.85, 8.29, 12.49], [-2.94, 7.14, 12.51], [-0.01, 5.98, 12.53], [1.4, 4.88, 13.84], [-1.45, 3.6, 13.93], [-5.83, 7.17, 15.43], [-0.06, 1.31, 15.51], [-4.39, 9.55, 16.83], [1.44, 3.57, 16.85], [-1.47, 4.72, 16.87], [-0.06, 5.83, 18.18], [-5.83, 14.24, 18.26], [-4.37, 10.67, 19.77], [-7.35, 9.39, 19.85], [-0.01, 1.15, 21.17], [-5.86, 7.14, 21.19], [-5.85, 13.12, 21.2], [-1.51, 4.88, 22.52], [1.47, 3.6, 22.6], [0.01, 0.03, 24.11], [-5.89, 8.44, 24.19], [-7.31, 9.55, 25.5], [-4.4, 10.7, 25.52], [1.45, 4.72, 25.54], [-5.88, 12.96, 26.85], [-0.01, 7.1, 26.9], [-7.28, 10.63, 28.43], [-4.47, 9.44, 28.68], [-5.88, 8.26, 29.99], [-2.99, 7.08, 30.01], [-0.06, 5.98, 29.69], [1.17, 4.99, 31.19], [-1.66, 3.68, 31.2], [-3.03, 7.34, 6.85], [-0.11, 8.42, 6.83], [-1.44, 9.61, 8.14], [-1.49, 3.48, 8.33], [-4.35, 4.75, 8.04], [-2.98, 5.84, 9.48], [-5.87, 7.07, 9.59], [-1.44, 10.68, 11.07], [-1.51, 2.25, 11.17], [-0.01, 8.29, 12.49], [2.9, 7.14, 12.51], [-5.85, 5.98, 12.53], [-4.43, 4.88, 13.84], [-4.37, 10.74, 13.93], [0.01, 7.17, 15.43], [-2.97, 8.44, 15.51], [-1.47, 2.42, 16.83], [-1.48, 10.7, 16.85], [-4.39, 11.85, 16.87], [-5.89, 5.83, 18.18], [-2.91, 7.1, 18.26], [-1.45, 3.54, 19.77], [-1.51, 9.39, 19.85], [-2.93, 8.29, 21.17], [-0.02, 7.14, 21.19], [-2.93, 5.98, 21.2], [-4.43, 12.01, 22.52], [-4.37, 3.6, 22.6], [-2.91, 7.17, 24.11], [-0.06, 8.44, 24.19], [-1.47, 9.55, 25.5], [-1.48, 3.57, 25.52], [-4.39, 4.72, 25.54], [-2.98, 5.83, 26.87], [-5.79, 7.14, 26.99], [-1.54, 10.59, 28.4], [-1.52, 2.28, 28.49], [-0.0, 8.25, 29.82], [-5.88, 14.22, 29.78], [-5.96, 5.99, 29.86], [-4.62, 4.72, 31.05], [-4.7, 10.85, 31.56], [-6.07, 9.6, 64.86], [-2.06, 2.18, 64.36], [0.15, 1.29, 63.32], [-3.94, 10.88, 63.99], [-3.0, 8.53, 63.68], [-0.63, 7.84, 62.79], [1.6, 6.97, 61.65], [-4.51, 11.06, 61.5], [-0.7, 9.93, 61.15], [-3.77, 8.64, 61.09], [-0.14, 1.4, 58.99], [-3.26, 8.72, 58.65], [-6.48, 9.65, 58.59], [-0.98, 9.89, 58.59], [0.09, 7.47, 58.17], [-0.14, 1.39, 56.37], [-6.36, 9.67, 55.95], [-0.86, 9.91, 55.94], [-4.08, 10.84, 55.89], [0.09, 7.45, 55.55], [-2.88, 10.54, 53.79], [-7.4, 10.05, 53.68], [-2.41, 8.28, 52.96], [-1.79, 2.01, 52.07], [-6.66, 11.82, 52.03], [-4.26, 11.04, 51.66], [-3.65, 8.78, 50.59], [0.15, 7.45, 50.23], [1.15, 2.98, 50.1], [-1.49, 10.03, 49.71], [-4.73, 9.15, 48.27], [-1.54, 1.93, 47.88], [-6.38, 11.74, 47.76], [-2.57, 10.4, 47.39], [-1.96, 8.15, 46.33], [0.44, 7.35, 45.95], [-7.34, 10.04, 45.91], [-3.8, 10.9, 45.02], [-1.74, 2.0, 44.3], [-3.33, 8.63, 44.19], [-6.32, 11.72, 42.43], [-2.14, 8.33, 42.09], [-5.36, 9.26, 42.03], [-2.78, 2.37, 42.03], [1.21, 7.08, 41.62], [-6.32, 11.7, 39.81], [-5.24, 9.28, 39.39], [-2.67, 2.38, 39.38], [-2.97, 10.45, 39.33], [1.21, 7.06, 39.0], [-1.49, 10.05, 37.46], [-5.69, 9.31, 36.92], [-1.74, 7.8, 36.54], [-0.69, 1.6, 36.38], [-5.62, 11.38, 35.37], [-3.45, 10.5, 34.18], [-2.29, 8.32, 34.17], [0.94, 6.64, 33.36], [-7.19, 9.84, 33.69], [-0.16, 9.61, 33.41], [-4.61, 13.16, 64.86], [-0.61, 5.74, 64.36], [1.61, 4.86, 63.32], [-5.4, 7.31, 63.99], [-4.46, 4.96, 63.68], [-2.09, 4.27, 62.79], [0.15, 3.4, 61.65], [-5.97, 7.49, 61.5], [-2.16, 6.36, 61.15], [-5.23, 5.07, 61.09], [1.32, 4.97, 58.99], [-4.72, 5.15, 58.65], [-5.02, 13.22, 58.59], [-2.44, 6.33, 58.59], [-1.36, 3.9, 58.17], [1.32, 4.96, 56.37], [-4.9, 13.24, 55.95], [-2.32, 6.34, 55.94], [-5.54, 7.28, 55.89], [-1.37, 3.88, 55.55], [-4.34, 6.98, 53.79], [-5.94, 13.61, 53.68], [-3.87, 4.71, 52.96], [-0.33, 5.57, 52.07], [-8.12, 8.25, 52.03], [-5.71, 7.47, 51.66], [-5.11, 5.21, 50.59], [-1.31, 3.88, 50.23], [2.61, 6.55, 50.1], [-2.95, 6.46, 49.71], [-6.19, 5.58, 48.27], [-0.08, 5.49, 47.88], [-7.84, 8.17, 47.76], [-4.03, 6.83, 47.39], [-3.42, 4.58, 46.33], [-1.02, 3.79, 45.95], [-5.89, 13.6, 45.91], [-5.26, 7.33, 45.02], [-0.28, 5.56, 44.3], [-4.79, 5.06, 44.19], [-7.78, 8.15, 42.43], [-3.6, 4.76, 42.09], [-6.82, 5.69, 42.03], [-1.32, 5.94, 42.03], [-0.25, 3.51, 41.62], [-7.78, 8.14, 39.81], [-6.7, 5.71, 39.39], [-1.21, 5.95, 39.38], [-4.43, 6.89, 39.33], [-0.25, 3.49, 39.0], [-4.18, 6.94, 36.85], [-7.03, 5.8, 36.86], [-3.22, 4.62, 36.22], [0.91, 5.45, 35.91], [-7.27, 7.85, 35.31], [-4.8, 7.21, 34.4], [-4.32, 4.84, 33.62], [-0.73, 3.6, 34.84], [-5.2, 13.31, 33.48], [-1.88, 6.24, 32.9]], "largest_force_eV_per_A": 0.044}, "notes_on_the_results": {"warnings": ["The joined cell has rearranged, moving an atom of Bi in Bi₂In₄S₉ by 1.3 Å, and another search could end elsewhere.", "The comparison with measurements had no search of the whole zone, and took every spin–orbit shift from r²SCAN, so it doesn't test how the edges of Bi₂In₄S₉ are found here."]}, "run_times": ["structure search with the learned potential PET-MAD and D3 (204 atoms): 562 s on 16 vCPUs (AMD EPYC).", "r²SCAN+rVV10 potentials and edges of a bulk crystal in our DFT code, 2 runs (14 to 30 atoms): 8 to 28 s each on 16 vCPUs (AMD EPYC).", "HSE06 band edges of a bulk crystal in our DFT code (14 atoms): 17 s on 16 vCPUs (AMD EPYC).", "HSE06 band edges of a bulk crystal in our DFT code (30 atoms): 12 s on 60 vCPUs (AMD EPYC).", "r²SCAN+rVV10 relaxation of a slab in our DFT code, 7 runs (84 to 204 atoms): 77 to 1,161 s each on 16 vCPUs (AMD EPYC, Intel Xeon).", "r²SCAN+rVV10 single point of a slab in our DFT code, 6 runs (84 to 204 atoms): 42 to 845 s each on 16 vCPUs (AMD EPYC, Intel Xeon).", "r²SCAN+rVV10 single point of a slab in our DFT code (204 atoms): 224 s on 60 vCPUs (AMD EPYC).", "HSE06 band edges of Sr₃P₄, at listed points and over the zone, in our DFT code (14 atoms): 28 s on 16 vCPUs (AMD EPYC).", "HSE06 band edges of Bi₂In₄S₉, at listed points and over the zone, in our DFT code (30 atoms): 33 s on 16 vCPUs (AMD EPYC).", "HSE06 band edges of Bi₂In₄S₉ over the zone, without and with spin–orbit coupling, each started from r²SCAN, in our DFT code (30 atoms): 1,197 s on 16 vCPUs (Intel Xeon)."]}